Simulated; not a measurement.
{"formula": "RaSr2As2", "space_group": "P-3m1", "property": "orbital make-up of the electronic states", "method": {"name": "r²SCAN+rVV10, with Löwdin's projections of the states", "program": "our DFT code", "known_error": "In our tests on 61 crystals, our DFT code and VASP agreed within 0.05 eV on a centre and 1 point on a share nine times in ten, but another choice of orbitals often changes a share by 10 to 60% of itself, and typically moves a centre by 0.1 eV, or by 0.3 for an early metal's d and 0.7 for a metal's p."}, "notes": ["Our DFT code projects the states on free atoms' orbitals, made orthogonal by Löwdin's method, and our own script averages over energy, so counts and shares are approximate.", "A shell's centre is the mean energy of the middle 80% of its filled states, over all its element's atoms, and its marks are the means around their 10% and 90% points. Its count includes its share of the bonds, so a formally empty shell has one too.", "Energies are from the valence-band top, and states are counted down to −17 eV. A shell may have gaps between its marks, so its centre is a mean and needn't be a level. Weight in a distant band can pull a mark far out, and the centre too.", "The shares of the highest filled and the lowest empty state are means over any states that are degenerate with them. Those within 0.3 eV can differ, since a flatter band nearby can outweigh that state.", "The rest of the states lies in shells that aren't named, such as most elements' outer s, or in no orbital, as between the atoms. Most metals' empty p shells aren't projected on, so their neighbours' counts and shares take in part of that weight.", "The empty d shells of Ra and Sr are projected on for the shares, and not for the counts.", "The d shells of Ra and Sr are wide enough to take in part of the neighbours' states, so their weight in the filled states can be too high.", "The values leave out spin–orbit coupling.", "The remaining notes are on the crystal's structure and ground state.", "Nearly all the compounds of Ra from which the hull is built are copies of like elements' compounds, so a missing competing phase is likelier than usual.", "The gap in r²SCAN+rVV10 is typically 20 to 30% too narrow, by our tests."], "structure": {"cell": {"a": 5.133, "c": 8.185}, "sites": [["Ra", "1a", 0, 0, 0], ["Sr", "2d", "1/3", "2/3", 0.3555], ["As", "2d", "1/3", "2/3", 0.7503]], "relaxed_in": "r²SCAN+rVV10", "starting_structure": "a guess, made by putting other elements into another crystal's structure, with its cell estimated from like compounds, by learned potentials and a fit to DFT's volumes"}, "values": {"filled_shells": {"As 4s": {"electrons_per_atom": 1.8, "centre_eV": -8.62, "lower_mark_eV": -9.0, "upper_mark_eV": -8.5}, "As 4p": {"electrons_per_atom": 5.0, "centre_eV": -0.59, "lower_mark_eV": -1.4, "upper_mark_eV": -0.2}}, "shares_within_0.3_eV_of_the_valence_band_top_percent": {"As 4p": 78, "Sr 4d": 13, "Ra 6d": 4, "the rest": 5}, "shares_within_0.3_eV_of_the_conduction_band_bottom_percent": {"Sr 4d": 50, "Ra 6d": 40, "As 4p": 3, "As 4s": 1, "the rest": 6}, "shares_of_the_highest_filled_state_percent": {"As 4p": 91, "Sr 4d": 4, "the rest": 5}, "shares_of_the_lowest_empty_state_percent": {"Ra 6d": 57, "Sr 4d": 37, "As 4s": 1, "the rest": 5}}, "ground_state": {"method": "r²SCAN+rVV10", "program": "our DFT code", "energy_above_hull_meV_per_atom": 0, "magnetic_order": "none"}, "run_times": {"this_property": ["Our DFT code, r²SCAN+rVV10 single point with density of states, 2 runs (5 atoms, 108 k-points, 1,183-point k-mesh for the density of states): 14 to 15 s each on 16 vCPUs (Intel Xeon).", "Of these, the runs added for the analysis of the shells (methods run: r²SCAN+rVV10) used 3.7 vCPU-minutes.", "Of these, the runs added for the analysis of the band edges (methods run: r²SCAN+rVV10) used 4.0 vCPU-minutes.", "A calculation may also rest on runs that weren't added for it."]}}